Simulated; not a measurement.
{"material": "R-3c AlF₃(11-20) on Pnma SrGd₂O₄(001)", "family": "junctions of semiconductors and insulators", "design": {"substrate": "SrGd2O4", "film": "AlF3", "fit": 1}, "method": "One abrupt interface between two stoichiometric slabs in vacuum, at 0 K, with the film strained to the substrate. Indices are on the axes of each space group's standard setting. Each crystal was relaxed beforehand in r²SCAN+rVV10 in VASP. The learned potential PET-MAD ranked its faces and endings, and with D3 chose the arrangement, and but for magnetic metals and some other magnets set the film's thinning and inner displacements and each slab's far face, which DFT holds as they are. r²SCAN+rVV10 in our DFT code (PAW, 480 eV, dipole correction) relaxed up to 6 Å on each side of the interface, and the same atoms of each slab alone, for up to three pairs of endings. The values are those of the pair with the highest work of separation less the cost of its two cuts, which is the potential's less what the bare slabs gain in DFT. Band edges are those of the unstrained bulk crystals in HSE06, plus any spin–orbit shift from r²SCAN in VASP, lined up by the atoms' potentials in each slab's middle, and followed to the interface along any field there.", "check_against_measurements": {"summary": "The valence offsets were compared with published measurements on 103 pairs, whatever face was measured, and the conduction offsets on 40, many of them derived from measured gaps. They were 0.91 and 0.93 eV off (root mean square). Half of the valence offsets were within 0.38 eV, but 19 missed by over 1 eV, and the worst by 3.9 eV. Sorted afterwards, those with a face that is said to be made neutral by a partly filled plane, or with a warning of a field, did no better than predicting no change, and those with a gap of over 6 eV were about 1.2 eV off. The work and the dipole are unchecked. About a fifth of the library was added after this comparison: most of its magnets, ordered alloys and semimetals, every crystal of over 24 atoms, and those with Pr, Nd or a noble gas.", "properties": {"valence offset": {"bar": "missed, with a mean error in a change of 0.92 eV, against a bar of 0.35 and 1.76 for predicting no change", "least_change_taken_as_resolved": "0.95 eV"}, "conduction offset": {"bar": "missed, with a mean error in a change of 0.70 eV, against a bar of 0.35 and 1.42 for predicting no change", "least_change_taken_as_resolved": "0.95 eV"}}}, "known_limit": "Where our DFT code holds a lanthanide's 4f shell in the core, it uses pslibrary's PAW files with an added f projector. That projector was set by agreement with VASP, so a repeat in VASP isn't wholly independent. Our DFT code often warns that a k-mesh, which is shifted off Γ, lacks the crystal's symmetry. For 107 bulk crystals with that warning, the HSE06 gaps were within 0.1 eV of VASP's. Its effect on the slabs is untested.", "warnings": ["The 4f electrons of Gd are held in the core, as for a trivalent atom, by pslibrary's PAW files with an added f projector that was set by agreement with VASP.", "Only those faces of SrGd₂O₄ that have small cells were tried, so it may have one of lower energy.", "Nothing tests how far the two crystals would react in time, or whether this interface could be grown. Other faces, endings or oxygen contents can give very different values."], "caution": "Some of these results are doubtful; see the notes after them.", "substrate": {"formula": "SrGd2O4", "space_group": "Pnma", "lattice_lengths_A": [10.054, 3.45, 11.98], "face": "(001)", "cells_in_the_ending": 1, "outer_planes_before_relaxing": "O, O at 0.4 Å, Sr at 0.8 Å, Gd₂ at 1.3 Å", "on_the_relaxed_bare_face": "each element's outermost atom lies at a depth of 0.0 Å for O, 0.8 Å for Sr and 0.9 Å for Gd", "hse06_gap_eV": 5.09, "r2scan_rvv10_gap_without_spin_orbit_coupling_eV": 4.07, "spin_orbit_coupling_included": true, "bare_ionisation_energy_eV": 6.23, "bare_electron_affinity_eV": 1.14}, "film": {"formula": "AlF3", "space_group": "R-3c", "lattice_lengths_A": [4.795, 4.795, 12.48], "face": "(11-20)", "cells_in_the_ending": 1, "outer_planes_before_relaxing": "F₂, F at 0.5 Å, Al₂ at 1.0 Å, F at 1.4 Å", "on_the_relaxed_bare_face": "each element's outermost atom lies at a depth of 0.0 Å for F and 1.4 Å for Al", "note": "The lattice lengths are the unstrained crystal's, and the bare levels the strained film's.", "hse06_gap_eV": 10.75, "r2scan_rvv10_gap_without_spin_orbit_coupling_eV": 9.22, "spin_orbit_coupling_included": false, "bare_ionisation_energy_eV": 14.02, "bare_electron_affinity_eV": 3.28}, "fit": "2 cells of AlF₃(11-20) on 2 of SrGd₂O₄(001), with [2-201] along [010], in 69.4 Å² and 240 atoms; the film is strained by +3.1% and −2.7% in the plane and +0.1% along its normal", "values": {"valence_offset_eV": -4.7, "conduction_offset_eV": 0.96, "work_of_separation_J_per_m2": 1.59, "shortest_distance_across_A": 1.79, "interface_dipole_eV": 3.09, "alignment": "straddling (type I), with the lower conduction edge in SrGd₂O₄ and the higher valence edge in SrGd₂O₄"}, "standard_errors": {}, "definitions": {"valence_offset_eV": "The film's valence edge less the substrate's.", "conduction_offset_eV": "The film's conduction edge less the substrate's.", "work_of_separation_J_per_m2": "The energy to part the interface into two relaxed slabs, with the film still strained.", "shortest_distance_across_A": "The shortest distance between an atom of the substrate and one of the film.", "interface_dipole_eV": "How far joining raises the film's levels against the substrate's, from where a common vacuum level puts them."}, "search": ["the learned potential PET-MAD, with D3's dispersion, relaxed 32 placings, and has a work of separation of 1.67 J/m² for this one", "SrGd₂O₄ ends, before relaxing and in one cell of its face, in O, O at 0.4 Å, Sr at 0.8 Å, Gd₂ at 1.3 Å", "AlF₃ ends, before relaxing and in one cell of its face, in F₂, F at 0.5 Å, Al₂ at 1.0 Å, F at 1.4 Å", "the potential has no spin, and was given Y in place of Gd"], "other_endings": [], "bonding": "shortest distance across 1.79 Å (Al–O, the film's atom first); contacts within 1.17 times their covalent radii and 0.7 Å of both atoms' shortest: Al–O 2.9 per nm² at 1.79–1.80 Å, F–Gd 4.3 per nm² at 2.38–2.47 Å, F–Sr 4.3 per nm² at 2.40–2.68 Å", "structure": {"cell_A": [[6.901, 0.0, 0.0], [0.0, 10.054, 0.0], [0.0, 0.0, 57.6]], "symbols": "O O Sr Gd Gd O O O O Gd Gd Sr O O O O Sr Gd Gd O O O O Gd Gd Sr O O O O Sr Gd Gd O O O O Gd Gd Sr O O O O Sr Gd Gd O O O O Gd Gd Sr O O O O Sr Gd Gd O O O O Gd Gd Sr O O O O Sr Gd Gd O O O O Gd Gd Sr O O O O Sr Gd Gd O O O O Gd Gd Sr O O O O Sr Gd Gd O O O O Gd Gd Sr O O F F F Al Al F F F F F F Al Al F F F F F F Al Al F F F F F F Al Al F F F F F F Al Al F F F F F F Al Al F F F F F F Al Al F F F F F F Al Al F F F F F F Al Al F F F F F F Al Al F F F F F F Al Al F F F F F F Al Al F F F F F F Al Al F F F F F F Al Al F F F F F F Al Al F F F F F F Al Al F F F", "substrate_atoms": 112, "positions_from_the_learned_potential_A": [[0.86, 5.3, 7.25], [2.59, 2.18, 7.87], [0.86, 7.5, 8.01], [2.59, 4.38, 8.17], [0.86, 0.98, 8.37], [2.59, 9.36, 8.47], [2.59, 6.48, 9.49], [0.86, 3.81, 9.86], [0.86, 0.71, 10.51], [2.59, 9.22, 10.89], [0.86, 5.78, 10.94], [2.59, 2.59, 11.27], [0.86, 7.95, 11.7], [2.59, 5.13, 12.14], [2.59, 0.11, 12.93], [0.86, 2.87, 13.38], [2.59, 7.54, 13.74], [0.86, 0.75, 14.18], [2.59, 4.19, 14.2], [0.86, 5.76, 14.58], [0.86, 8.74, 15.31], [2.59, 1.31, 15.75], [2.59, 4.3, 16.48], [0.86, 5.86, 16.86], [2.59, 9.31, 16.88], [0.86, 2.51, 17.32], [2.59, 7.18, 17.68], [0.86, 9.95, 18.13], [0.86, 4.92, 18.92], [2.59, 2.15, 19.37], [0.86, 7.54, 19.73], [2.59, 4.28, 20.17], [0.86, 0.83, 20.2], [2.59, 9.33, 20.57], [2.59, 6.34, 21.31], [0.86, 3.72, 21.74], [0.86, 0.73, 22.47], [2.59, 9.22, 22.85], [0.86, 5.77, 22.87], [2.59, 2.51, 23.31], [0.86, 7.9, 23.67], [2.59, 5.13, 24.12], [2.59, 0.13, 24.86], [0.84, 2.88, 25.37], [2.58, 7.57, 25.74], [0.86, 0.73, 26.12], [2.59, 4.17, 26.11], [0.86, 5.75, 26.48], [0.89, 8.87, 27.27], [2.61, 1.31, 27.64], [2.6, 4.24, 28.3], [0.86, 5.88, 28.64], [2.6, 9.29, 28.81], [0.92, 2.53, 29.08], [2.55, 7.12, 29.14], [0.95, 0.39, 30.03], [4.31, 5.3, 7.25], [6.04, 2.18, 7.87], [4.31, 7.5, 8.01], [6.04, 4.38, 8.17], [4.31, 0.98, 8.37], [6.04, 9.36, 8.47], [6.04, 6.48, 9.49], [4.31, 3.81, 9.86], [4.31, 0.71, 10.51], [6.04, 9.22, 10.89], [4.31, 5.78, 10.94], [6.04, 2.59, 11.27], [4.31, 7.95, 11.7], [6.04, 5.13, 12.14], [6.04, 0.11, 12.93], [4.31, 2.87, 13.38], [6.04, 7.54, 13.74], [4.31, 0.75, 14.18], [6.04, 4.19, 14.2], [4.31, 5.76, 14.58], [4.31, 8.74, 15.31], [6.04, 1.31, 15.75], [6.04, 4.3, 16.48], [4.31, 5.86, 16.86], [6.04, 9.31, 16.88], [4.31, 2.51, 17.32], [6.04, 7.18, 17.68], [4.31, 9.95, 18.13], [4.31, 4.92, 18.92], [6.04, 2.15, 19.37], [4.31, 7.54, 19.73], [6.04, 4.28, 20.17], [4.31, 0.83, 20.2], [6.04, 9.33, 20.57], [6.04, 6.34, 21.31], [4.31, 3.72, 21.74], [4.31, 0.73, 22.47], [6.04, 9.22, 22.85], [4.31, 5.77, 22.87], [6.04, 2.51, 23.31], [4.31, 7.9, 23.67], [6.04, 5.13, 24.12], [6.05, 0.11, 24.88], [4.33, 2.88, 25.34], [6.03, 7.59, 25.86], [4.32, 0.73, 26.12], [6.03, 4.21, 26.13], [4.3, 5.75, 26.46], [4.26, 8.86, 27.26], [6.04, 1.26, 27.7], [6.02, 4.23, 28.42], [4.28, 5.9, 28.62], [6.1, 9.28, 28.94], [4.31, 2.47, 29.12], [6.02, 7.12, 28.77], [4.3, 9.87, 30.09], [3.91, 3.55, 50.18], [1.37, 2.23, 50.35], [6.06, 2.65, 49.26], [0.91, 2.65, 48.84], [4.33, 2.75, 48.81], [2.62, 2.64, 48.21], [4.62, 1.19, 47.95], [0.61, 4.16, 47.95], [0.54, 1.56, 47.5], [4.71, 3.78, 47.43], [2.62, 5.19, 46.92], [4.34, 5.23, 46.46], [0.9, 5.18, 46.47], [6.07, 5.22, 45.99], [1.22, 3.72, 45.48], [4.0, 1.67, 45.48], [4.01, 4.17, 45.03], [1.23, 1.23, 45.05], [6.06, 2.69, 44.53], [0.89, 2.69, 44.04], [4.34, 2.69, 44.04], [2.61, 2.7, 43.55], [4.7, 1.2, 43.07], [0.54, 4.18, 43.07], [0.54, 1.66, 42.62], [4.7, 3.73, 42.63], [2.61, 5.21, 42.13], [4.34, 5.2, 41.64], [0.89, 5.2, 41.64], [6.06, 5.21, 41.15], [1.25, 3.72, 40.67], [3.99, 1.66, 40.67], [3.99, 4.17, 40.22], [1.25, 1.21, 40.23], [6.06, 2.69, 39.73], [0.89, 2.69, 39.24], [4.34, 2.69, 39.24], [2.61, 2.7, 38.74], [4.7, 1.2, 38.27], [0.54, 4.18, 38.27], [0.54, 1.66, 37.82], [4.7, 3.73, 37.83], [2.61, 5.21, 37.33], [4.34, 5.2, 36.84], [0.89, 5.2, 36.84], [6.06, 5.24, 36.35], [1.08, 3.71, 35.79], [3.97, 1.68, 35.94], [4.13, 4.13, 35.39], [1.3, 1.16, 35.39], [6.05, 2.38, 34.7], [0.9, 2.54, 34.36], [4.28, 2.57, 34.45], [2.59, 2.91, 34.03], [4.15, 1.08, 33.51], [0.43, 4.02, 33.37], [0.94, 1.59, 32.81], [4.73, 3.59, 33.0], [2.58, 5.23, 32.61], [4.12, 0.3, 31.81], [0.66, 10.02, 31.76], [5.89, 0.75, 31.81], [1.16, 4.61, 30.67], [3.5, 1.93, 31.29], [3.91, 8.58, 50.18], [1.37, 7.26, 50.35], [6.06, 7.68, 49.26], [0.91, 7.68, 48.84], [4.33, 7.77, 48.81], [2.62, 7.67, 48.21], [4.62, 6.22, 47.95], [0.61, 9.19, 47.95], [0.54, 6.59, 47.5], [4.71, 8.8, 47.43], [2.62, 0.16, 46.92], [4.34, 0.2, 46.46], [0.9, 0.15, 46.47], [6.07, 0.19, 45.99], [1.22, 8.75, 45.48], [4.0, 6.69, 45.48], [4.01, 9.2, 45.03], [1.23, 6.25, 45.05], [6.06, 7.72, 44.53], [0.89, 7.72, 44.04], [4.34, 7.72, 44.04], [2.61, 7.73, 43.55], [4.7, 6.23, 43.07], [0.54, 9.2, 43.07], [0.54, 6.68, 42.62], [4.7, 8.76, 42.63], [2.61, 0.18, 42.13], [4.34, 0.18, 41.64], [0.89, 0.17, 41.64], [6.06, 0.19, 41.15], [1.25, 8.74, 40.67], [3.99, 6.69, 40.67], [3.99, 9.2, 40.22], [1.25, 6.24, 40.23], [6.06, 7.72, 39.73], [0.89, 7.72, 39.24], [4.34, 7.72, 39.24], [2.61, 7.73, 38.74], [4.7, 6.23, 38.27], [0.54, 9.2, 38.27], [0.54, 6.68, 37.82], [4.7, 8.76, 37.83], [2.61, 0.18, 37.33], [4.34, 0.18, 36.84], [0.89, 0.17, 36.84], [6.07, 0.18, 36.32], [1.22, 8.75, 35.88], [4.0, 6.66, 35.77], [3.98, 9.23, 35.41], [1.2, 6.25, 35.37], [6.04, 7.74, 34.85], [0.87, 7.8, 34.44], [4.32, 7.83, 34.37], [2.59, 7.76, 33.95], [4.61, 6.34, 33.35], [0.52, 9.25, 33.46], [0.59, 6.75, 32.97], [4.61, 8.8, 32.87], [2.45, 9.68, 32.0], [4.33, 5.06, 32.24], [0.82, 5.23, 32.23], [6.01, 5.34, 31.66], [6.88, 8.49, 31.11], [3.96, 4.71, 30.62]], "relaxed_positions_A": [[0.86, 5.3, 7.25], [2.59, 2.18, 7.87], [0.86, 7.5, 8.01], [2.59, 4.38, 8.17], [0.86, 0.98, 8.37], [2.59, 9.36, 8.47], [2.59, 6.48, 9.49], [0.86, 3.81, 9.86], [0.86, 0.71, 10.51], [2.59, 9.22, 10.89], [0.86, 5.78, 10.94], [2.59, 2.59, 11.27], [0.86, 7.95, 11.7], [2.59, 5.13, 12.14], [2.59, 0.11, 12.93], [0.86, 2.87, 13.38], [2.59, 7.54, 13.74], [0.86, 0.75, 14.18], [2.59, 4.19, 14.2], [0.86, 5.76, 14.58], [0.86, 8.74, 15.31], [2.59, 1.31, 15.75], [2.59, 4.3, 16.48], [0.86, 5.86, 16.86], [2.59, 9.31, 16.88], [0.86, 2.51, 17.32], [2.59, 7.18, 17.68], [0.86, 9.95, 18.13], [0.86, 4.92, 18.92], [2.59, 2.15, 19.37], [0.86, 7.54, 19.73], [2.59, 4.28, 20.17], [0.86, 0.83, 20.2], [2.59, 9.33, 20.57], [2.59, 6.34, 21.31], [0.86, 3.72, 21.74], [0.86, 0.73, 22.47], [2.59, 9.22, 22.85], [0.86, 5.77, 22.87], [2.59, 2.51, 23.31], [0.86, 7.9, 23.67], [2.59, 5.13, 24.12], [2.59, 0.1, 24.93], [0.84, 2.87, 25.37], [2.58, 7.57, 25.73], [0.86, 0.73, 26.19], [2.59, 4.17, 26.14], [0.87, 5.78, 26.51], [0.89, 8.82, 27.37], [2.61, 1.32, 27.72], [2.59, 4.25, 28.37], [0.86, 5.92, 28.7], [2.59, 9.29, 28.94], [0.91, 2.57, 29.15], [2.55, 7.13, 29.39], [0.95, 0.45, 30.15], [4.31, 5.3, 7.25], [6.04, 2.18, 7.87], [4.31, 7.5, 8.01], [6.04, 4.38, 8.17], [4.31, 0.98, 8.37], [6.04, 9.36, 8.47], [6.04, 6.48, 9.49], [4.31, 3.81, 9.86], [4.31, 0.71, 10.51], [6.04, 9.22, 10.89], [4.31, 5.78, 10.94], [6.04, 2.59, 11.27], [4.31, 7.95, 11.7], [6.04, 5.13, 12.14], [6.04, 0.11, 12.93], [4.31, 2.87, 13.38], [6.04, 7.54, 13.74], [4.31, 0.75, 14.18], [6.04, 4.19, 14.2], [4.31, 5.76, 14.58], [4.31, 8.74, 15.31], [6.04, 1.31, 15.75], [6.04, 4.3, 16.48], [4.31, 5.86, 16.86], [6.04, 9.31, 16.88], [4.31, 2.51, 17.32], [6.04, 7.18, 17.68], [4.31, 9.95, 18.13], [4.31, 4.92, 18.92], [6.04, 2.15, 19.37], [4.31, 7.54, 19.73], [6.04, 4.28, 20.17], [4.31, 0.83, 20.2], [6.04, 9.33, 20.57], [6.04, 6.34, 21.31], [4.31, 3.72, 21.74], [4.31, 0.73, 22.47], [6.04, 9.22, 22.85], [4.31, 5.77, 22.87], [6.04, 2.51, 23.31], [4.31, 7.9, 23.67], [6.04, 5.13, 24.12], [6.04, 0.07, 24.94], [4.33, 2.86, 25.35], [6.03, 7.59, 25.83], [4.32, 0.72, 26.19], [6.03, 4.2, 26.16], [4.3, 5.78, 26.49], [4.27, 8.81, 27.38], [6.04, 1.29, 27.77], [6.02, 4.26, 28.47], [4.27, 5.94, 28.69], [6.1, 9.3, 29.06], [4.3, 2.49, 29.2], [6.02, 7.13, 29.04], [4.3, 9.98, 30.21], [3.91, 3.64, 50.28], [1.37, 2.32, 50.46], [6.06, 2.73, 49.37], [0.91, 2.73, 48.94], [4.33, 2.83, 48.91], [2.62, 2.72, 48.31], [4.62, 1.28, 48.06], [0.61, 4.25, 48.06], [0.54, 1.64, 47.61], [4.71, 3.86, 47.54], [2.62, 5.27, 47.02], [4.34, 5.31, 46.56], [0.9, 5.26, 46.57], [6.07, 5.3, 46.1], [1.22, 3.8, 45.58], [4.0, 1.75, 45.59], [4.01, 4.25, 45.13], [1.23, 1.31, 45.16], [6.06, 2.78, 44.64], [0.89, 2.77, 44.15], [4.34, 2.77, 44.15], [2.61, 2.78, 43.65], [4.7, 1.29, 43.18], [0.54, 4.26, 43.17], [0.54, 1.74, 42.72], [4.7, 3.81, 42.73], [2.61, 5.29, 42.24], [4.34, 5.29, 41.75], [0.89, 5.28, 41.75], [6.06, 5.3, 41.25], [1.25, 3.8, 40.78], [3.99, 1.74, 40.77], [3.99, 4.25, 40.32], [1.25, 1.3, 40.33], [6.06, 2.78, 39.84], [0.89, 2.77, 39.35], [4.34, 2.77, 39.35], [2.61, 2.78, 38.85], [4.7, 1.29, 38.37], [0.54, 4.26, 38.37], [0.54, 1.74, 37.92], [4.7, 3.81, 37.93], [2.61, 5.29, 37.44], [4.34, 5.29, 36.95], [0.89, 5.28, 36.95], [6.06, 5.33, 36.48], [1.07, 3.79, 35.91], [3.99, 1.76, 36.04], [4.13, 4.21, 35.52], [1.3, 1.26, 35.51], [6.05, 2.47, 34.8], [0.9, 2.63, 34.46], [4.28, 2.66, 34.55], [2.59, 3.0, 34.15], [4.15, 1.17, 33.64], [0.45, 4.11, 33.46], [0.95, 1.67, 32.94], [4.71, 3.7, 33.12], [2.57, 5.34, 32.64], [4.12, 0.39, 31.93], [0.66, 10.1, 31.88], [5.89, 0.81, 31.96], [1.12, 4.61, 30.77], [3.52, 2.02, 31.42], [3.91, 8.66, 50.28], [1.37, 7.34, 50.46], [6.06, 7.76, 49.37], [0.91, 7.76, 48.94], [4.33, 7.86, 48.91], [2.62, 7.75, 48.31], [4.62, 6.3, 48.06], [0.61, 9.27, 48.06], [0.54, 6.67, 47.61], [4.71, 8.89, 47.54], [2.62, 0.24, 47.02], [4.34, 0.28, 46.56], [0.9, 0.23, 46.57], [6.07, 0.27, 46.1], [1.22, 8.83, 45.58], [4.0, 6.77, 45.59], [4.01, 9.28, 45.13], [1.23, 6.33, 45.16], [6.06, 7.8, 44.64], [0.89, 7.8, 44.15], [4.34, 7.8, 44.15], [2.61, 7.81, 43.65], [4.7, 6.31, 43.18], [0.54, 9.28, 43.17], [0.54, 6.76, 42.72], [4.7, 8.84, 42.73], [2.61, 0.26, 42.24], [4.34, 0.26, 41.75], [0.89, 0.26, 41.75], [6.06, 0.27, 41.25], [1.25, 8.83, 40.78], [3.99, 6.77, 40.77], [3.99, 9.28, 40.32], [1.25, 6.32, 40.33], [6.06, 7.8, 39.84], [0.89, 7.8, 39.35], [4.34, 7.8, 39.35], [2.61, 7.81, 38.85], [4.7, 6.31, 38.37], [0.54, 9.28, 38.37], [0.54, 6.76, 37.92], [4.7, 8.84, 37.93], [2.61, 0.26, 37.44], [4.34, 0.26, 36.95], [0.89, 0.26, 36.95], [6.07, 0.27, 36.44], [1.21, 8.83, 36.0], [4.01, 6.75, 35.9], [3.99, 9.3, 35.53], [1.2, 6.34, 35.5], [6.04, 7.81, 34.96], [0.87, 7.88, 34.55], [4.32, 7.9, 34.47], [2.59, 7.84, 34.07], [4.59, 6.41, 33.46], [0.53, 9.33, 33.59], [0.59, 6.8, 33.11], [4.61, 8.89, 33.0], [2.45, 9.77, 32.13], [4.32, 5.15, 32.3], [0.81, 5.31, 32.29], [6.0, 5.45, 31.76], [6.89, 8.57, 31.28], [3.99, 4.7, 30.7]], "largest_force_eV_per_A": 0.064}, "notes_on_the_results": {"warnings": ["The joined cell has rearranged, moving an atom of F in AlF₃ by 2.1 Å, and another search could end elsewhere."]}, "run_times": ["structure search with the learned potential PET-MAD and D3 (240 atoms): 916 s on 16 vCPUs (AMD EPYC).", "r²SCAN+rVV10 potentials and edges of a bulk crystal in our DFT code (28 atoms): 7 s on 16 vCPUs (AMD EPYC).", "HSE06 band edges of a bulk crystal in our DFT code (28 atoms): 85 s on 60 vCPUs (AMD EPYC).", "r²SCAN+rVV10 potentials and edges of a bulk crystal in our DFT code (8 atoms): 9 s on 16 vCPUs (AMD EPYC).", "HSE06 band edges of a bulk crystal in our DFT code (8 atoms): 10 s on 16 vCPUs (Intel Xeon).", "r²SCAN+rVV10 relaxation of a slab in our DFT code, 2 runs (112 to 240 atoms): 722 to 3,578 s each on 16 vCPUs (AMD EPYC, Intel Xeon).", "r²SCAN+rVV10 single point of a slab in our DFT code, 2 runs (112 to 240 atoms): 330 to 1,304 s each on 16 vCPUs (Intel Xeon).", "r²SCAN+rVV10 relaxation of a slab in our DFT code (128 atoms): 71 s on 16 vCPUs (AMD EPYC).", "r²SCAN+rVV10 single point of a slab in our DFT code (128 atoms): 75 s on 16 vCPUs (Intel Xeon)."]}